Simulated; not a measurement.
{"formula": "CsTcF5", "space_group": "Pmc2_1", "property": "magnetic ground state among collinear orders", "method": {"name": "r²SCAN", "program": "dft", "known_error": "On insulators without a U in our tests, it told rightly whether a magnet has a net moment or is an antiferromagnet in 124 of 135, missed measured ordered moments by 0.4 μB on average, and gave an order to 9 of 22 that really have none. Its competing phases and elements may have used any of our builds. Put on one zero, their energies agreed within 0.13 meV per atom in nine of ten, but about one magnetic run in fifty ended in another state."}, "notes": ["The moments are spins alone, and a site's is that within a sphere whose radius is about 0.4 of its atom's shortest bond. That holds only a third to three quarters of a 4d or 5d ion's spin.", "A label such as Tc1 counts that element's sites, in the structure's order."], "caution": "Some of these results are doubtful; see the notes after them.", "structure": {"cell": {"a": 5.689, "b": 8.308, "c": 11.002}, "sites": [["Cs", "2a", 0, 0.1076, 0], ["Cs", "2b", 0.5, 0.3367, 0.334], ["Tc", "2a", 0, 0.432, 0.615], ["Tc", "2b", 0.5, 0.1473, 0.7285], ["F", "2a", 0, 0.2531, 0.5052], ["F", "2a", 0, 0.394, 0.2307], ["F", "2b", 0.5, 0.1271, 0.5549], ["F", "2b", 0.5, 0.1802, 0.9006], ["F", "4c", 0.2382, 0.4627, 0.0263], ["F", "4c", 0.2506, 0.3225, 0.7188], ["F", "4c", 0.2616, 0.0108, 0.2429]], "relaxed_in": "r²SCAN", "starting_structure": "a guess, made by putting other elements into another crystal's structure, and relaxing or resizing it with learned potentials"}, "values": {"magnetic_order": "antiferromagnetic", "kind_of_order_is_decided_in_this_method": true, "net_moment_μB_per_formula_unit": 0.0, "site_moments_μB": {"Tc1": [1.62, -1.62], "Tc2": [1.64, -1.64], "F1": [0.1, -0.1], "F2": [0.09, -0.09], "F3": [0.1, -0.1], "F4": [0.1, -0.1], "F5": [0.09, -0.09], "F7": [0.08, -0.08]}, "list_of_orders": [{"order": "spins opposed in all of the Tc1–Tc2 pairs at 3.89 Å, none of the Tc1–Tc1 pairs at 5.62 Å and all of the Tc2–Tc2 pairs at 6.02 Å", "energy_meV_per_magnetic_atom": -15.7}, {"order": "the ground state's order (spins opposed in all of the Tc1–Tc2 pairs at 3.89 Å, all of the Tc1–Tc1 pairs at 5.62 Å and all of the Tc2–Tc2 pairs at 6.02 Å)", "energy_meV_per_magnetic_atom": -15.7}, {"order": "spins opposed in all of the Tc1–Tc2 pairs at 3.89 Å, all of the Tc1–Tc1 pairs at 5.62 Å and none of the Tc2–Tc2 pairs at 6.02 Å", "energy_meV_per_magnetic_atom": -15.7}, {"order": "parallel spins", "energy_meV_per_magnetic_atom": 0}]}, "ground_state": {"method": "r²SCAN", "program": "dft", "energy_above_hull_meV_per_atom": 0}, "notes_on_the_results": {"notes": ["By their coarse meshes of k-points, the list's energies can be several meV off.", "The crystal's relaxation moved far from the starting structure.", "Learned potentials relaxed some other structures of this formula and put them higher, and DFT didn't calculate them, so one may still be lower.", "Spins are opposed in all of the Tc1–Tc2 pairs at 3.90 Å and in all of the Tc1–Tc1 pairs at 5.62 Å. The spins form alternating (101) layers, 2.5 Å apart. The pairs that F bridges at over 140° are Tc–F–Tc at 3.90 Å (147°), all opposed.", "This is the lowest state found from 16 collinear starts. The list's distances and energies, per Tc, are from rougher runs with fewer k-points, on the structure relaxed from parallel spins. With the two compared states relaxed and with the full k-points, this state lies 17.5 meV per Tc below parallel spins. The list leaves out further states, from −15.6 up.", "Without a U, the gap in r²SCAN of a compound with moments on an open d shell can be several times too narrow."]}}